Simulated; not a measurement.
{"series": "Core-level shifts of the host's atoms around a guest on a site of N next to C on a site of Si in β-Si₃N₄", "what_changes": "the guest and the charge, and with them at times the shape or the kind of site", "about": "These values are gathered from the members' own records, and the series may have further members that aren't given here. A pair of members is compared in the methods that have both. The methods disagree on it if two put it in opposite orders, each by more than any stated margin, and it's otherwise too close to tell if one is within that margin. Signs are counted likewise. A percentage is null where the mean size is within the margin. Agreement between methods doesn't show that they're right.", "quantities": [{"quantity": "the Si 2p shift of the defect's own Si, or else of the one whose bonds it changes most, or if our count of bonds finds none, of the one within 5.5 Å that has the largest initial-state shift, against its own site in the perfect crystal (or, if it's on none, the mean of the sites), in eV", "methods_and_checks": ["Each is a ΔSCF shift in VASP, with a whole core hole, on r²SCAN's structure in a cell of 168 sites, and is positive for a higher binding energy. A small v is a vacancy. This method missed its lab check: r²SCAN's shifts of hosts' atoms were a mean 56% off those measured for the same bonds at surfaces, at interfaces and in films, mostly too large at charged defects and too small at neutral ones, and its shifts of guests were 89% off. That of Si–H in silicon had the wrong sign, and no metal's line was checked. In our tests on a few gas molecules, the frozen core of this PAW file for Si made Si 2p shifts about 10% larger than all-electron ΔSCF's in PySCF with bonds to F or Cl, and about 20% with bonds to O."], "members": [{"member": "C_N–C_Si(+1)", "note": "The Si is on or near a site of its own, 1.9 Å from the nearest part of the defect, and has 3 N at 1.72 to 1.74 Å and 1 C at 1.93 Å. The site of N that holds C is of kind 2 of 2, which has 3 Si at 1.73 Å in the perfect crystal.", "r²SCAN": 0.29, "HSE06": 0.32, "PBEsol": 0.29}, {"member": "C_N–C_Si(-1)", "note": "The Si is on or near a site of its own, 1.8 Å from the nearest part of the defect, and has 3 N at 1.73 to 1.75 Å and 1 C at 1.81 Å. The site of N that holds C is of kind 1 of 2, which has 3 Si at 1.73 to 1.74 Å in the perfect crystal.", "r²SCAN": -1.07, "HSE06": -1.05, "PBEsol": -1.02}, {"member": "C_N–C_Si(-3)", "note": "The Si is on or near a site of its own, 1.8 Å from the nearest part of the defect, and has 3 N at 1.72 to 1.75 Å and 1 C at 1.81 Å. The site of N that holds C is of kind 1 of 2, which has 3 Si at 1.73 to 1.74 Å in the perfect crystal.", "r²SCAN": -2.16, "HSE06": -2.15, "PBEsol": -2.08}], "agreement": {"margin": 0.1, "all methods": {"on_each_member's_sign": {"agree": 3, "disagree": 0}, "on_each_pair's_order": {"agree": 3, "disagree": 0}}, "HSE06 against r²SCAN": {"on_each_member's_sign": {"agree": 3, "disagree": 0}, "on_each_pair's_order": {"agree": 3, "disagree": 0}, "mean_difference": 0.02, "mean_absolute_difference_as_percent_of_the_mean_size": 1.7, "mean_absolute_difference_in_changes_between_members_as_percent_of_their_mean_size": 0.8}, "PBEsol against r²SCAN": {"on_each_member's_sign": {"agree": 3, "disagree": 0}, "on_each_pair's_order": {"agree": 3, "disagree": 0}, "mean_difference": 0.0433, "mean_absolute_difference_as_percent_of_the_mean_size": 3.7, "mean_absolute_difference_in_changes_between_members_as_percent_of_their_mean_size": 3.3}}}]}